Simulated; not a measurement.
{"material": "P6₃/mmc ScAl₃C₃(0001) on Pnma LaYO₃(110)", "family": "junctions of semiconductors and insulators", "design": {"substrate": "LaYO3", "film": "ScAl3C3", "fit": 1}, "method": "One abrupt interface between two stoichiometric slabs in vacuum, at 0 K, with the film strained to the substrate. Indices are on the axes of each space group's standard setting. Each crystal was relaxed beforehand in r²SCAN+rVV10 in VASP. The learned potential PET-MAD ranked its faces and endings, and with D3 chose the arrangement, and but for magnetic metals and some other magnets set the film's thinning and inner displacements and each slab's far face, which DFT holds as they are. r²SCAN+rVV10 in our DFT code (PAW, 480 eV, dipole correction) relaxed up to 6 Å on each side of the interface, and the same atoms of each slab alone, for up to three pairs of endings. The values are those of the pair with the highest work of separation less the cost of its two cuts, which is the potential's less what the bare slabs gain in DFT. Band edges are those of the unstrained bulk crystals in HSE06, plus any spin–orbit shift from r²SCAN in VASP, lined up by the atoms' potentials in each slab's middle, and followed to the interface along any field there.", "check_against_measurements": {"summary": "The valence offsets were compared with published measurements on 103 pairs, whatever face was measured, and the conduction offsets on 40, many of them derived from measured gaps. They were 0.91 and 0.93 eV off (root mean square). Half of the valence offsets were within 0.38 eV, but 19 missed by over 1 eV, and the worst by 3.9 eV. Sorted afterwards, those with a face that is said to be made neutral by a partly filled plane, or with a warning of a field, did no better than predicting no change, and those with a gap of over 6 eV were about 1.2 eV off. The work and the dipole are unchecked. About a fifth of the library was added after this comparison: most of its magnets, ordered alloys and semimetals, every crystal of over 24 atoms, and those with Pr, Nd or a noble gas.", "properties": {"valence offset": {"bar": "missed, with a mean error in a change of 0.92 eV, against a bar of 0.35 and 1.76 for predicting no change", "least_change_taken_as_resolved": "0.95 eV"}, "conduction offset": {"bar": "missed, with a mean error in a change of 0.70 eV, against a bar of 0.35 and 1.42 for predicting no change", "least_change_taken_as_resolved": "0.95 eV"}}}, "warnings": ["Nothing tests how far the two crystals would react in time, or whether this interface could be grown. Other faces, endings or oxygen contents can give very different values."], "caution": "Some of these results are doubtful; see the notes after them.", "substrate": {"formula": "LaYO3", "space_group": "Pnma", "lattice_lengths_A": [6.075, 8.487, 5.868], "face": "(110)", "cells_in_the_ending": 1, "outer_planes_before_relaxing": "La, O₂ at 0.4 Å, O at 0.9 Å, Y₂ at 1.5 Å (the cut goes through a plane of LaO₃, and leaves it partly filled, with O₂)", "on_the_relaxed_bare_face": "each element's outermost atom lies at a depth of 0.0 Å for La, 0.2 Å for O and 1.3 Å for Y", "hse06_gap_eV": 6.36, "r2scan_rvv10_gap_without_spin_orbit_coupling_eV": 4.99, "spin_orbit_coupling_included": true, "bare_ionisation_energy_eV": 5.28, "bare_electron_affinity_eV": -1.08}, "film": {"formula": "ScAl3C3", "space_group": "P6_3/mmc", "lattice_lengths_A": [3.342, 3.342, 16.691], "face": "(0001)", "cells_in_the_ending": 2, "outer_planes_before_relaxing": "Sc, C₂ at 1.5 Å, Al₂ at 2.2 Å", "on_the_relaxed_bare_face": "each element's outermost atom lies at a depth of 0.0 Å for Sc, 0.9 Å for C and 1.6 Å for Al", "note": "The lattice lengths are the unstrained crystal's, and the bare levels the strained film's.", "hse06_gap_eV": 0.73, "r2scan_rvv10_gap_without_spin_orbit_coupling_eV": 0.26, "spin_orbit_coupling_included": false, "bare_ionisation_energy_eV": 2.44, "bare_electron_affinity_eV": 1.71}, "fit": "6 cells of ScAl₃C₃(0001) on 1 of LaYO₃(110), with [01-10] along [001], in 61.2 Å² and 206 atoms; the film is strained by +4.1% and +1.4% in the plane and −1.0% along its normal", "values": {"valence_offset_eV": 3.95, "conduction_offset_eV": -1.68, "work_of_separation_J_per_m2": 1.91, "shortest_distance_across_A": 2.02, "interface_dipole_eV": 1.11, "alignment": "straddling (type I), with the lower conduction edge in ScAl₃C₃ and the higher valence edge in ScAl₃C₃"}, "standard_errors": {}, "definitions": {"valence_offset_eV": "The film's valence edge less the substrate's.", "conduction_offset_eV": "The film's conduction edge less the substrate's.", "work_of_separation_J_per_m2": "The energy to part the interface into two relaxed slabs, with the film still strained.", "shortest_distance_across_A": "The shortest distance between an atom of the substrate and one of the film.", "interface_dipole_eV": "How far joining raises the film's levels against the substrate's, from where a common vacuum level puts them."}, "search": ["the learned potential PET-MAD, with D3's dispersion, relaxed 32 placings, and has a work of separation of 2.07 J/m² for this one", "LaYO₃ ends, before relaxing and in one cell of its face, in La, O₂ at 0.4 Å, O at 0.9 Å, Y₂ at 1.5 Å (the cut goes through a plane of LaO₃, and leaves it partly filled, with O₂)", "ScAl₃C₃(0001) is made neutral by a partly filled outer plane, and ends, before relaxing and in 2 cells of its face, in Sc, C₂ at 1.5 Å, Al₂ at 2.2 Å"], "other_endings": [], "bonding": "shortest distance across 2.02 Å (Sc–O, the film's atom first); contacts within 1.17 times their covalent radii and 0.7 Å of both atoms' shortest: Sc–O 6.5 per nm² at 2.02–2.17 Å, C–La 4.9 per nm² at 2.63–2.75 Å, Al–La 4.9 per nm² at 3.12–3.25 Å", "structure": {"cell_A": [[5.868, 0.0, 0.0], [0.0, 10.437, 0.0], [0.0, 0.0, 60.48]], "symbols": "La O O O Y Y O O La O O La O O Y Y O O La O O La O O Y Y O O La O O La O O Y Y O O La O O La O O Y Y O O La O O La O O Y Y O O La O O La O O Y Y O O La O O La O O Y Y O O O La Sc C C Al Al Al C Al C Al Al C C Sc Sc C C Al Al Al C Al C Al Al C C Sc Sc C C Al Al Al C Al C Al Al C C Sc Sc C C Al Al Al C Al C Al Al C C Sc Sc C C Al Al Al C Al C Al Al C C Sc Sc C C Al Al Al C Al C Al Al C C Sc Sc C C Al Al Al C Al C Al Al C C Sc Sc C C Al Al Al C Al C Al Al C C Sc Sc C C Al Al Al C Al C Al Al C C Sc", "substrate_atoms": 80, "positions_from_the_learned_potential_A": [[0.0, 0.41, 7.77], [0.98, 8.81, 8.09], [3.73, 0.08, 8.18], [5.11, 2.58, 8.46], [3.12, 2.03, 9.15], [0.06, 7.21, 9.18], [1.22, 0.8, 9.7], [2.2, 3.8, 10.04], [2.73, 9.2, 9.93], [4.95, 5.61, 10.35], [1.75, 7.03, 10.41], [0.0, 3.44, 10.5], [5.05, 8.65, 10.52], [4.03, 1.31, 10.93], [5.86, 0.15, 11.56], [2.99, 5.4, 11.4], [1.8, 9.46, 12.12], [0.74, 2.08, 12.47], [0.1, 7.22, 12.53], [4.04, 3.84, 12.69], [1.2, 5.17, 12.83], [3.01, 1.76, 13.02], [3.7, 6.89, 13.04], [4.74, 10.0, 13.35], [2.93, 8.84, 13.97], [0.0, 3.62, 13.97], [1.13, 7.68, 14.59], [2.17, 0.34, 14.91], [2.84, 5.52, 14.96], [4.74, 2.06, 15.14], [1.81, 3.41, 15.27], [5.77, 10.39, 15.45], [5.1, 5.13, 15.5], [4.06, 8.23, 15.82], [0.0, 7.07, 16.44], [2.93, 1.85, 16.44], [1.81, 5.91, 17.06], [0.76, 9.01, 17.38], [0.09, 3.75, 17.43], [4.06, 0.29, 17.61], [1.13, 1.64, 17.74], [3.03, 8.62, 17.92], [3.7, 3.37, 17.97], [4.74, 6.47, 18.29], [2.93, 5.3, 18.91], [0.0, 0.08, 18.91], [1.13, 4.14, 19.53], [2.17, 7.24, 19.85], [2.84, 1.99, 19.9], [4.74, 8.96, 20.08], [1.81, 10.31, 20.21], [5.77, 6.85, 20.39], [5.1, 1.6, 20.44], [4.06, 4.7, 20.76], [0.0, 3.54, 21.38], [2.93, 8.75, 21.38], [1.85, 2.43, 22.03], [0.69, 5.33, 22.58], [0.06, 0.17, 22.2], [4.15, 7.17, 22.4], [1.16, 8.47, 22.72], [3.03, 5.14, 22.83], [3.72, 10.25, 22.95], [4.81, 2.78, 23.27], [2.94, 1.75, 23.85], [5.78, 7.06, 23.95], [1.08, 0.53, 24.2], [2.44, 3.65, 25.11], [2.6, 8.91, 24.9], [4.45, 5.5, 24.75], [1.76, 6.62, 25.28], [0.1, 3.7, 25.08], [4.79, 8.53, 25.28], [3.47, 0.65, 25.77], [5.56, 0.12, 25.74], [3.11, 5.29, 26.39], [1.15, 9.61, 27.04], [0.31, 2.0, 26.79], [5.14, 4.59, 27.21], [2.54, 0.97, 27.9], [2.54, 7.86, 52.71], [3.54, 9.6, 51.71], [0.84, 7.86, 51.45], [4.76, 0.9, 51.08], [1.58, 9.6, 50.86], [3.68, 9.6, 48.98], [4.63, 0.9, 49.0], [0.74, 7.86, 48.97], [1.7, 9.6, 48.91], [4.64, 0.9, 46.96], [1.71, 9.6, 46.96], [3.67, 9.6, 46.27], [0.73, 7.86, 46.27], [2.67, 7.86, 44.82], [5.61, 9.6, 44.82], [4.61, 0.9, 43.37], [1.68, 9.6, 43.37], [3.64, 9.6, 42.68], [0.71, 7.86, 42.68], [4.6, 0.9, 40.68], [3.65, 9.6, 40.69], [1.67, 9.6, 40.68], [0.71, 7.86, 40.69], [3.64, 9.6, 38.7], [0.71, 7.86, 38.7], [4.61, 0.9, 38.01], [1.68, 9.6, 38.01], [2.67, 7.86, 36.56], [5.61, 9.6, 36.56], [3.67, 9.6, 35.11], [0.73, 7.86, 35.11], [4.64, 0.9, 34.42], [1.71, 9.6, 34.42], [3.69, 9.6, 32.58], [4.64, 0.9, 32.44], [0.72, 7.84, 32.2], [1.73, 9.58, 32.41], [4.59, 0.92, 30.44], [1.92, 9.52, 30.42], [3.78, 9.65, 29.65], [0.66, 7.82, 29.92], [5.79, 9.46, 28.69], [2.54, 0.9, 52.71], [3.54, 2.64, 51.71], [0.84, 0.9, 51.45], [4.76, 4.37, 51.08], [1.58, 2.64, 50.86], [3.68, 2.64, 48.98], [4.63, 4.38, 49.0], [0.74, 0.9, 48.97], [1.7, 2.64, 48.91], [4.64, 4.38, 46.96], [1.71, 2.64, 46.96], [3.67, 2.64, 46.27], [0.73, 0.9, 46.27], [2.67, 0.9, 44.82], [5.61, 2.64, 44.82], [4.61, 4.38, 43.37], [1.68, 2.64, 43.37], [3.64, 2.64, 42.68], [0.71, 0.9, 42.68], [4.6, 4.38, 40.68], [3.65, 2.64, 40.69], [1.67, 2.64, 40.68], [0.71, 0.9, 40.69], [3.64, 2.64, 38.7], [0.71, 0.9, 38.7], [4.61, 4.38, 38.01], [1.68, 2.64, 38.01], [2.67, 0.9, 36.56], [5.61, 2.64, 36.56], [3.67, 2.64, 35.11], [0.73, 0.9, 35.11], [4.64, 4.38, 34.42], [1.71, 2.64, 34.42], [3.67, 2.63, 32.57], [4.6, 4.37, 32.45], [0.77, 0.89, 32.22], [1.71, 2.64, 32.41], [4.41, 4.35, 30.49], [1.81, 2.69, 30.4], [3.71, 2.61, 29.67], [0.74, 0.88, 29.85], [5.56, 2.92, 28.47], [2.54, 4.38, 52.71], [3.54, 6.12, 51.71], [0.84, 4.38, 51.45], [4.76, 7.85, 51.08], [1.58, 6.12, 50.86], [3.68, 6.12, 48.98], [4.63, 7.86, 49.0], [0.74, 4.38, 48.97], [1.7, 6.12, 48.91], [4.64, 7.86, 46.96], [1.71, 6.12, 46.96], [3.67, 6.12, 46.27], [0.73, 4.38, 46.27], [2.67, 4.38, 44.82], [5.61, 6.12, 44.82], [4.61, 7.86, 43.37], [1.68, 6.12, 43.37], [3.64, 6.12, 42.68], [0.71, 4.38, 42.68], [4.6, 7.86, 40.68], [3.65, 6.12, 40.69], [1.67, 6.12, 40.68], [0.71, 4.38, 40.69], [3.64, 6.12, 38.7], [0.71, 4.38, 38.7], [4.61, 7.86, 38.01], [1.68, 6.12, 38.01], [2.67, 4.38, 36.56], [5.61, 6.12, 36.56], [3.67, 6.12, 35.11], [0.73, 4.38, 35.11], [4.64, 7.86, 34.42], [1.71, 6.12, 34.42], [3.67, 6.12, 32.56], [4.61, 7.86, 32.44], [0.72, 4.39, 32.22], [1.71, 6.12, 32.41], [4.45, 7.87, 30.43], [1.85, 6.12, 30.37], [3.74, 6.1, 29.73], [0.65, 4.4, 29.92], [5.6, 6.0, 28.67]], "relaxed_positions_A": [[0.0, 0.41, 7.77], [0.98, 8.81, 8.09], [3.73, 0.08, 8.18], [5.11, 2.58, 8.46], [3.12, 2.03, 9.15], [0.06, 7.21, 9.18], [1.22, 0.8, 9.7], [2.2, 3.8, 10.04], [2.73, 9.2, 9.93], [4.95, 5.61, 10.35], [1.75, 7.03, 10.41], [0.0, 3.44, 10.5], [5.05, 8.65, 10.52], [4.03, 1.31, 10.93], [5.86, 0.15, 11.56], [2.99, 5.4, 11.4], [1.8, 9.46, 12.12], [0.74, 2.08, 12.47], [0.1, 7.22, 12.53], [4.04, 3.84, 12.69], [1.2, 5.17, 12.83], [3.01, 1.76, 13.02], [3.7, 6.89, 13.04], [4.74, 10.0, 13.35], [2.93, 8.84, 13.97], [0.0, 3.62, 13.97], [1.13, 7.68, 14.59], [2.17, 0.34, 14.91], [2.84, 5.52, 14.96], [4.74, 2.06, 15.14], [1.81, 3.41, 15.27], [5.77, 10.39, 15.45], [5.1, 5.13, 15.5], [4.06, 8.23, 15.82], [0.0, 7.07, 16.44], [2.93, 1.85, 16.44], [1.81, 5.91, 17.06], [0.76, 9.01, 17.38], [0.09, 3.75, 17.43], [4.06, 0.29, 17.61], [1.13, 1.64, 17.74], [3.03, 8.62, 17.92], [3.7, 3.37, 17.97], [4.74, 6.47, 18.29], [2.93, 5.3, 18.91], [0.0, 0.08, 18.91], [1.13, 4.14, 19.53], [2.17, 7.24, 19.85], [2.84, 1.99, 19.9], [4.74, 8.96, 20.08], [1.81, 10.31, 20.21], [5.77, 6.85, 20.39], [5.1, 1.6, 20.44], [4.06, 4.7, 20.76], [0.0, 3.54, 21.38], [2.93, 8.75, 21.38], [1.87, 2.47, 22.01], [0.69, 5.35, 22.53], [0.05, 0.16, 22.21], [4.15, 7.18, 22.39], [1.14, 8.46, 22.68], [3.02, 5.15, 22.85], [3.7, 10.26, 22.91], [4.83, 2.76, 23.27], [2.94, 1.75, 23.85], [5.78, 7.07, 23.95], [1.09, 0.53, 24.2], [2.46, 3.66, 25.09], [2.61, 8.91, 24.94], [4.46, 5.51, 24.74], [1.78, 6.6, 25.22], [0.11, 3.71, 25.1], [4.81, 8.55, 25.25], [3.48, 0.66, 25.75], [5.58, 0.14, 25.75], [3.13, 5.29, 26.4], [1.14, 9.59, 27.01], [0.32, 2.02, 26.77], [5.14, 4.59, 27.2], [2.55, 0.96, 27.9], [2.55, 7.85, 52.71], [3.54, 9.59, 51.71], [0.85, 7.85, 51.45], [4.76, 0.89, 51.08], [1.59, 9.59, 50.86], [3.68, 9.59, 48.98], [4.64, 0.89, 49.0], [0.75, 7.85, 48.97], [1.71, 9.59, 48.91], [4.65, 0.89, 46.96], [1.71, 9.59, 46.96], [3.67, 9.59, 46.27], [0.74, 7.85, 46.27], [2.68, 7.85, 44.82], [5.61, 9.59, 44.82], [4.62, 0.89, 43.37], [1.68, 9.59, 43.37], [3.65, 9.59, 42.68], [0.71, 7.85, 42.68], [4.61, 0.89, 40.68], [3.65, 9.59, 40.69], [1.68, 9.59, 40.68], [0.72, 7.85, 40.69], [3.65, 9.59, 38.7], [0.71, 7.85, 38.7], [4.62, 0.89, 38.01], [1.68, 9.59, 38.01], [2.68, 7.85, 36.56], [5.61, 9.59, 36.56], [3.67, 9.59, 35.11], [0.74, 7.85, 35.11], [4.65, 0.89, 34.42], [1.71, 9.59, 34.42], [3.7, 9.59, 32.6], [4.64, 0.89, 32.43], [0.72, 7.83, 32.22], [1.74, 9.58, 32.41], [4.6, 0.9, 30.43], [1.94, 9.53, 30.43], [3.78, 9.63, 29.61], [0.69, 7.82, 29.89], [5.82, 9.44, 28.68], [2.55, 0.89, 52.71], [3.54, 2.63, 51.71], [0.85, 0.89, 51.45], [4.76, 4.37, 51.08], [1.59, 2.63, 50.86], [3.68, 2.63, 48.98], [4.64, 4.37, 49.0], [0.75, 0.89, 48.97], [1.71, 2.63, 48.91], [4.65, 4.37, 46.96], [1.71, 2.63, 46.96], [3.67, 2.63, 46.27], [0.74, 0.89, 46.27], [2.68, 0.89, 44.82], [5.61, 2.63, 44.82], [4.62, 4.37, 43.37], [1.68, 2.63, 43.37], [3.65, 2.63, 42.68], [0.71, 0.89, 42.68], [4.61, 4.37, 40.68], [3.65, 2.63, 40.69], [1.68, 2.63, 40.68], [0.72, 0.89, 40.69], [3.65, 2.63, 38.7], [0.71, 0.89, 38.7], [4.62, 4.37, 38.01], [1.68, 2.63, 38.01], [2.68, 0.89, 36.56], [5.61, 2.63, 36.56], [3.67, 2.63, 35.11], [0.74, 0.89, 35.11], [4.65, 4.37, 34.42], [1.71, 2.63, 34.42], [3.68, 2.62, 32.57], [4.61, 4.37, 32.45], [0.76, 0.88, 32.27], [1.72, 2.63, 32.41], [4.42, 4.36, 30.48], [1.81, 2.68, 30.41], [3.71, 2.61, 29.66], [0.74, 0.87, 29.8], [5.57, 2.89, 28.48], [2.55, 4.37, 52.71], [3.54, 6.11, 51.71], [0.85, 4.37, 51.45], [4.76, 7.84, 51.08], [1.59, 6.11, 50.86], [3.68, 6.11, 48.98], [4.64, 7.85, 49.0], [0.75, 4.37, 48.97], [1.71, 6.11, 48.91], [4.65, 7.85, 46.96], [1.71, 6.11, 46.96], [3.67, 6.11, 46.27], [0.74, 4.37, 46.27], [2.68, 4.37, 44.82], [5.61, 6.11, 44.82], [4.62, 7.85, 43.37], [1.68, 6.11, 43.37], [3.65, 6.11, 42.68], [0.71, 4.37, 42.68], [4.61, 7.85, 40.68], [3.65, 6.11, 40.69], [1.68, 6.11, 40.68], [0.72, 4.37, 40.69], [3.65, 6.11, 38.7], [0.71, 4.37, 38.7], [4.62, 7.85, 38.01], [1.68, 6.11, 38.01], [2.68, 4.37, 36.56], [5.61, 6.11, 36.56], [3.67, 6.11, 35.11], [0.74, 4.37, 35.11], [4.65, 7.85, 34.42], [1.71, 6.11, 34.42], [3.67, 6.12, 32.58], [4.61, 7.85, 32.44], [0.73, 4.38, 32.24], [1.72, 6.11, 32.41], [4.47, 7.84, 30.43], [1.87, 6.11, 30.37], [3.74, 6.1, 29.68], [0.67, 4.39, 29.88], [5.62, 5.99, 28.66]], "largest_force_eV_per_A": 0.073}, "notes_on_the_results": {"warnings": ["The slab of LaYO₃ carries a field, by which its levels are put 0.22 eV lower at the interface than in its middle. The values are less sure for that.", "LaYO₃'s bare levels, and so the dipole, are those of its partly filled plane, and may be far from a real surface's. So may the line-up, where the crystals hardly bond.", "The slab of ScAl₃C₃ carries a field, by which its levels are put 0.13 eV lower at the interface than in its middle. The values are less sure for that.", "ScAl₃C₃'s bare levels, and so the dipole, are those of its partly filled plane, and may be far from a real surface's. So may the line-up, where the crystals hardly bond.", "The joined cell has rearranged, moving an atom of O in LaYO₃ by 1.5 Å, and another search could end elsewhere."]}, "run_times": ["structure search with the learned potential PET-MAD and D3 (206 atoms): 969 s on 16 vCPUs (AMD EPYC).", "r²SCAN+rVV10 potentials and edges of a bulk crystal in our DFT code, 2 runs (14 to 20 atoms): 8 to 11 s each on 16 vCPUs (AMD EPYC, Intel Xeon).", "HSE06 band edges of a bulk crystal in our DFT code (20 atoms): 29 s on 60 vCPUs (AMD EPYC).", "HSE06 band edges of a bulk crystal in our DFT code (14 atoms): 7 s on 16 vCPUs (AMD EPYC).", "r²SCAN+rVV10 relaxation of a slab in our DFT code (206 atoms): 2,857 s on 16 vCPUs (AMD EPYC).", "r²SCAN+rVV10 single point of a slab in our DFT code, 2 runs (80 to 206 atoms): 51 to 394 s each on 16 vCPUs (AMD EPYC, Intel Xeon).", "r²SCAN+rVV10 relaxation of a slab in our DFT code (80 atoms): 141 s on 16 vCPUs (AMD EPYC).", "r²SCAN+rVV10 relaxation of a slab in our DFT code (126 atoms): 575 s on 16 vCPUs (AMD EPYC).", "r²SCAN+rVV10 single point of a slab in our DFT code (126 atoms): 182 s on 16 vCPUs (AMD EPYC)."]}